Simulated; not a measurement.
{"material": "F-43m ZnTe(110) on P6₃/m Ba₄Ta₂O₉(10-10)", "family": "junctions of semiconductors and insulators", "design": {"substrate": "Ba4Ta2O9", "film": "ZnTe", "fit": 1}, "method": "One abrupt interface between two stoichiometric slabs in vacuum, at 0 K, with the film strained to the substrate. Indices are on the axes of each space group's standard setting. Each crystal was relaxed beforehand in r²SCAN+rVV10 in VASP. The learned potential PET-MAD ranked its faces and endings, and with D3 chose the arrangement, and but for magnetic metals and some other magnets set the film's thinning and inner displacements and each slab's far face, which DFT holds as they are. r²SCAN+rVV10 in our DFT code (PAW, 480 eV, dipole correction) relaxed up to 6 Å on each side of the interface, and the same atoms of each slab alone, for up to three pairs of endings. The values are those of the pair with the highest work of separation less the cost of its two cuts, which is the potential's less what the bare slabs gain in DFT. Band edges are those of the unstrained bulk crystals in HSE06, plus any spin–orbit shift from r²SCAN in VASP, lined up by the atoms' potentials in each slab's middle, and followed to the interface along any field there.", "check_against_measurements": {"summary": "The valence offsets were compared with published measurements on 103 pairs, whatever face was measured, and the conduction offsets on 40, many of them derived from measured gaps. They were 0.91 and 0.93 eV off (root mean square). Half of the valence offsets were within 0.38 eV, but 19 missed by over 1 eV, and the worst by 3.9 eV. Sorted afterwards, those with a face that is said to be made neutral by a partly filled plane, or with a warning of a field, did no better than predicting no change, and those with a gap of over 6 eV were about 1.2 eV off. The work and the dipole are unchecked. About a fifth of the library was added after this comparison: most of its magnets, ordered alloys and semimetals, every crystal of over 24 atoms, and those with Pr, Nd or a noble gas.", "properties": {"valence offset": {"bar": "missed, with a mean error in a change of 0.92 eV, against a bar of 0.35 and 1.76 for predicting no change", "least_change_taken_as_resolved": "0.95 eV"}, "conduction offset": {"bar": "missed, with a mean error in a change of 0.70 eV, against a bar of 0.35 and 1.42 for predicting no change", "least_change_taken_as_resolved": "0.95 eV"}}}, "known_limit": "Our DFT code often warns that a k-mesh, which is shifted off Γ, lacks the crystal's symmetry. For 107 bulk crystals with that warning, the HSE06 gaps were within 0.1 eV of VASP's. Its effect on the slabs is untested.", "warnings": ["Only those faces of Ba₄Ta₂O₉ that have small cells were tried, so it may have one of lower energy.", "Nothing tests how far the two crystals would react in time, or whether this interface could be grown. Other faces, endings or oxygen contents can give very different values."], "caution": "Some of these results are doubtful; see the notes after them.", "substrate": {"formula": "Ba4Ta2O9", "space_group": "P6_3/m", "lattice_lengths_A": [6.069, 6.069, 16.417], "face": "(10-10)", "cells_in_the_ending": 1, "outer_planes_before_relaxing": "Ba₂O₂, O at 0.7 Å, O at 1.2 Å, Ta₂ at 1.8 Å (the cut goes through a plane of O₃, and leaves it partly filled, with O)", "on_the_relaxed_bare_face": "each element's outermost atom lies at a depth of 0.0 Å for O, 0.0 Å for Ba and 1.6 Å for Ta", "hse06_gap_eV": 5.6, "r2scan_rvv10_gap_without_spin_orbit_coupling_eV": 4.56, "spin_orbit_coupling_included": true, "bare_ionisation_energy_eV": 4.69, "bare_electron_affinity_eV": -0.91}, "film": {"formula": "ZnTe", "space_group": "F-43m", "lattice_lengths_A": [6.085, 6.085, 6.085], "face": "(110)", "cells_in_the_ending": 1, "outer_planes_before_relaxing": "ZnTe, ZnTe at 2.2 Å", "on_the_relaxed_bare_face": "each element's outermost atom lies at a depth of 0.0 Å for Te and 0.8 Å for Zn", "note": "The lattice lengths are the unstrained crystal's, and the bare levels the strained film's.", "hse06_gap_eV": 2.03, "r2scan_rvv10_gap_without_spin_orbit_coupling_eV": 1.83, "spin_orbit_coupling_included": true, "bare_ionisation_energy_eV": 5.34, "bare_electron_affinity_eV": 3.31}, "fit": "4 cells of ZnTe(110) on 1 of Ba₄Ta₂O₉(10-10), with [001] along [1-210], in 99.6 Å² and 192 atoms; the film is strained by −0.3% and −4.6% in the plane and +1.4% along its normal", "values": {"valence_offset_eV": 1.54, "conduction_offset_eV": -2.02, "work_of_separation_J_per_m2": 0.57, "shortest_distance_across_A": 1.93, "interface_dipole_eV": 2.19, "alignment": "straddling (type I), with the lower conduction edge in ZnTe and the higher valence edge in ZnTe"}, "standard_errors": {}, "definitions": {"valence_offset_eV": "The film's valence edge less the substrate's.", "conduction_offset_eV": "The film's conduction edge less the substrate's.", "work_of_separation_J_per_m2": "The energy to part the interface into two relaxed slabs, with the film still strained.", "shortest_distance_across_A": "The shortest distance between an atom of the substrate and one of the film.", "interface_dipole_eV": "How far joining raises the film's levels against the substrate's, from where a common vacuum level puts them."}, "search": ["the learned potential PET-MAD, with D3's dispersion, relaxed 32 placings, and has a work of separation of 0.59 J/m² for this one", "Ba₄Ta₂O₉ ends, before relaxing and in one cell of its face, in Ba₂O₂, O at 0.7 Å, O at 1.2 Å, Ta₂ at 1.8 Å (the cut goes through a plane of O₃, and leaves it partly filled, with O)", "ZnTe ends, before relaxing and in one cell of its face, in ZnTe, ZnTe at 2.2 Å"], "other_endings": [], "bonding": "shortest distance across 1.93 Å (Zn–O, the film's atom first); contacts within 1.17 times their covalent radii and 0.7 Å of both atoms' shortest: Zn–O 2.0 per nm² at 1.93 Å, Te–Ba 4.0 per nm² at 3.43–3.44 Å", "structure": {"cell_A": [[6.069, 0.0, 0.0], [0.0, 16.417, 0.0], [0.0, 0.0, 56.0]], "symbols": "Ba Ba O O O O Ta Ta O O O O O Ba Ba Ba Ba O O O O O Ba Ba Ta Ta O O O O O O O O Ba Ba Ta Ta O O O O O Ba Ba Ba Ba O O O O O Ba Ba Ta Ta O O O O O O O O Ba Ba Ta Ta O O O O O Ba Ba Ba Ba O O O O O Ba Ba Ta Ta O O O O O O O O Ba Ba Ta Ta O O O O O Ba Ba Ba Ba O O O O O Ta Ta O O O O Ba Ba Zn Te Zn Te Zn Te Zn Te Zn Te Zn Te Zn Te Zn Te Zn Te Zn Te Zn Te Zn Te Zn Te Zn Te Zn Te Zn Te Zn Te Zn Te Zn Te Zn Te Zn Te Zn Te Zn Te Zn Te Zn Te Zn Te Zn Te Zn Te Zn Te Zn Te Zn Te Zn Te Zn Te Zn Te Zn Te Zn Te", "substrate_atoms": 120, "positions_from_the_learned_potential_A": [[3.09, 14.19, 6.85], [3.08, 10.43, 6.85], [5.56, 9.93, 6.85], [5.57, 14.69, 6.85], [1.23, 12.31, 7.48], [4.56, 12.31, 7.92], [0.01, 10.81, 8.4], [0.02, 13.81, 8.4], [1.65, 14.68, 8.86], [1.64, 9.92, 8.85], [4.83, 10.02, 9.61], [4.84, 14.6, 9.61], [0.3, 12.31, 9.97], [3.04, 12.32, 10.24], [3.11, 4.1, 10.6], [3.06, 16.41, 10.25], [3.05, 8.21, 10.26], [5.85, 4.1, 10.59], [1.49, 6.36, 10.96], [1.49, 1.84, 10.96], [4.53, 1.69, 11.46], [4.53, 6.51, 11.46], [6.06, 14.26, 11.93], [6.06, 10.38, 11.93], [0.06, 5.6, 11.92], [0.06, 2.6, 11.92], [2.64, 9.97, 12.06], [2.64, 14.66, 12.06], [1.48, 4.1, 12.61], [4.2, 12.31, 12.71], [4.83, 4.1, 12.96], [1.58, 12.31, 13.21], [0.42, 6.43, 13.61], [0.42, 1.77, 13.61], [3.03, 2.17, 13.72], [3.03, 6.04, 13.72], [3.03, 10.83, 13.72], [3.03, 13.8, 13.72], [4.66, 14.64, 14.18], [4.66, 9.98, 14.18], [1.82, 9.98, 14.9], [1.82, 14.64, 14.9], [3.32, 12.31, 15.23], [0.0, 12.31, 15.47], [0.0, 4.1, 15.47], [0.0, 0.0, 15.47], [0.0, 8.21, 15.47], [2.74, 4.1, 15.7], [4.25, 6.43, 16.04], [4.25, 1.77, 16.04], [1.4, 1.77, 16.76], [1.4, 6.43, 16.76], [3.03, 14.25, 17.22], [3.03, 10.38, 17.22], [3.03, 5.59, 17.22], [3.03, 2.62, 17.22], [5.65, 9.98, 17.33], [5.65, 14.64, 17.33], [4.49, 4.1, 17.73], [1.17, 12.31, 17.96], [1.87, 4.1, 18.23], [4.61, 12.31, 18.47], [3.45, 6.43, 18.86], [3.45, 1.77, 18.86], [0.0, 2.17, 18.97], [0.0, 6.04, 18.97], [0.0, 10.83, 18.97], [0.0, 13.8, 18.97], [1.63, 14.64, 19.43], [1.63, 9.98, 19.43], [4.85, 9.98, 20.15], [4.85, 14.64, 20.15], [0.29, 12.31, 20.49], [3.03, 12.31, 20.73], [3.03, 4.1, 20.73], [3.03, 0.0, 20.73], [3.03, 8.21, 20.73], [5.78, 4.1, 20.96], [1.21, 6.43, 21.3], [1.21, 1.77, 21.3], [4.44, 1.77, 22.02], [4.44, 6.43, 22.02], [6.07, 14.25, 22.48], [6.07, 10.38, 22.48], [6.07, 5.59, 22.48], [6.07, 2.62, 22.48], [2.62, 9.98, 22.59], [2.62, 14.64, 22.59], [1.45, 4.1, 23.01], [4.26, 12.31, 23.24], [4.9, 4.1, 23.49], [1.55, 12.31, 23.59], [0.38, 6.46, 24.13], [0.39, 1.75, 24.13], [3.05, 2.16, 24.26], [3.05, 6.07, 24.26], [2.97, 10.81, 24.27], [2.97, 13.81, 24.27], [4.57, 14.72, 24.74], [4.56, 9.88, 24.73], [1.53, 10.07, 25.24], [1.54, 14.56, 25.24], [3.26, 12.31, 25.61], [6.0, 12.32, 25.6], [0.01, 4.11, 25.95], [6.07, 16.4, 25.94], [6.06, 8.23, 25.95], [2.83, 4.11, 26.16], [4.31, 6.43, 26.69], [4.32, 1.78, 26.69], [1.44, 1.73, 27.2], [1.44, 6.48, 27.2], [3.0, 5.57, 27.75], [3.0, 2.64, 27.75], [4.46, 4.11, 28.24], [1.74, 4.1, 28.49], [3.36, 6.34, 29.47], [3.37, 1.87, 29.47], [5.98, 2.18, 29.29], [5.98, 6.03, 29.29], [2.45, 14.37, 48.37], [1.17, 0.0, 49.15], [5.99, 0.0, 46.85], [4.39, 14.37, 46.7], [2.92, 14.36, 44.53], [1.32, 16.42, 44.59], [5.97, 16.41, 42.39], [4.39, 14.36, 42.39], [2.94, 14.36, 40.2], [1.35, 16.41, 40.2], [5.97, 16.41, 38.02], [4.39, 14.36, 38.02], [2.93, 14.36, 35.88], [1.36, 0.0, 35.85], [5.99, 0.07, 33.67], [4.45, 14.37, 33.75], [2.56, 14.26, 32.07], [1.23, 16.32, 31.44], [2.45, 2.06, 48.37], [1.17, 4.11, 49.15], [5.99, 4.11, 46.85], [4.39, 2.06, 46.7], [2.92, 2.05, 44.53], [1.32, 4.1, 44.59], [5.97, 4.1, 42.39], [4.39, 2.05, 42.39], [2.94, 2.05, 40.2], [1.35, 4.1, 40.2], [5.97, 4.1, 38.02], [4.39, 2.05, 38.02], [2.96, 2.05, 35.8], [1.37, 4.1, 35.89], [5.92, 4.11, 33.78], [4.35, 2.05, 33.55], [2.84, 1.97, 31.34], [1.37, 4.11, 31.71], [2.45, 6.16, 48.37], [1.17, 8.21, 49.15], [5.99, 8.21, 46.85], [4.39, 6.16, 46.7], [2.92, 6.15, 44.53], [1.32, 8.21, 44.59], [5.97, 8.2, 42.39], [4.39, 6.15, 42.39], [2.94, 6.15, 40.2], [1.35, 8.2, 40.2], [5.97, 8.2, 38.02], [4.39, 6.15, 38.02], [2.96, 6.15, 35.8], [1.36, 8.2, 35.85], [5.99, 8.14, 33.67], [4.35, 6.17, 33.55], [2.83, 6.24, 31.34], [1.23, 8.31, 31.44], [2.45, 10.26, 48.37], [1.17, 12.32, 49.15], [5.99, 12.32, 46.85], [4.39, 10.26, 46.7], [2.92, 10.26, 44.53], [1.32, 12.31, 44.59], [5.97, 12.31, 42.39], [4.39, 10.25, 42.39], [2.94, 10.25, 40.2], [1.35, 12.31, 40.2], [5.97, 12.31, 38.02], [4.39, 10.25, 38.02], [2.93, 10.26, 35.88], [1.34, 12.31, 35.82], [6.04, 12.32, 33.57], [4.45, 10.26, 33.75], [2.55, 10.37, 32.07], [1.19, 12.32, 31.23]], "relaxed_positions_A": [[3.09, 14.19, 6.85], [3.08, 10.43, 6.85], [5.56, 9.93, 6.85], [5.57, 14.69, 6.85], [1.23, 12.31, 7.48], [4.56, 12.31, 7.92], [0.01, 10.81, 8.4], [0.02, 13.81, 8.4], [1.65, 14.68, 8.86], [1.64, 9.92, 8.85], [4.83, 10.02, 9.61], [4.84, 14.6, 9.61], [0.3, 12.31, 9.97], [3.04, 12.32, 10.24], [3.11, 4.1, 10.6], [3.06, 16.41, 10.25], [3.05, 8.21, 10.26], [5.85, 4.1, 10.59], [1.49, 6.36, 10.96], [1.49, 1.84, 10.96], [4.53, 1.69, 11.46], [4.53, 6.51, 11.46], [6.06, 14.26, 11.93], [6.06, 10.38, 11.93], [0.06, 5.6, 11.92], [0.06, 2.6, 11.92], [2.64, 9.97, 12.06], [2.64, 14.66, 12.06], [1.48, 4.1, 12.61], [4.2, 12.31, 12.71], [4.83, 4.1, 12.96], [1.58, 12.31, 13.21], [0.42, 6.43, 13.61], [0.42, 1.77, 13.61], [3.03, 2.17, 13.72], [3.03, 6.04, 13.72], [3.03, 10.83, 13.72], [3.03, 13.8, 13.72], [4.66, 14.64, 14.18], [4.66, 9.98, 14.18], [1.82, 9.98, 14.9], [1.82, 14.64, 14.9], [3.32, 12.31, 15.23], [0.0, 12.31, 15.47], [0.0, 4.1, 15.47], [0.0, 0.0, 15.47], [0.0, 8.21, 15.47], [2.74, 4.1, 15.7], [4.25, 6.43, 16.04], [4.25, 1.77, 16.04], [1.4, 1.77, 16.76], [1.4, 6.43, 16.76], [3.03, 14.25, 17.22], [3.03, 10.38, 17.22], [3.03, 5.59, 17.22], [3.03, 2.62, 17.22], [5.65, 9.98, 17.33], [5.65, 14.64, 17.33], [4.49, 4.1, 17.73], [1.17, 12.31, 17.96], [1.87, 4.1, 18.23], [4.61, 12.31, 18.47], [3.45, 6.43, 18.86], [3.45, 1.77, 18.86], [0.0, 2.17, 18.97], [0.0, 6.04, 18.97], [0.0, 10.83, 18.97], [0.0, 13.8, 18.97], [1.63, 14.64, 19.43], [1.63, 9.98, 19.43], [4.85, 9.98, 20.15], [4.85, 14.64, 20.15], [0.29, 12.31, 20.49], [3.03, 12.31, 20.73], [3.03, 4.1, 20.73], [3.03, 0.0, 20.73], [3.03, 8.21, 20.73], [5.78, 4.1, 20.96], [1.21, 6.43, 21.3], [1.21, 1.77, 21.3], [4.44, 1.77, 22.02], [4.44, 6.43, 22.02], [6.07, 14.25, 22.48], [6.07, 10.38, 22.48], [6.07, 5.59, 22.48], [6.07, 2.62, 22.48], [2.62, 9.98, 22.59], [2.62, 14.64, 22.59], [1.45, 4.1, 23.02], [4.26, 12.31, 23.22], [4.89, 4.1, 23.49], [1.56, 12.31, 23.59], [0.38, 6.45, 24.14], [0.38, 1.76, 24.14], [3.05, 2.14, 24.24], [3.05, 6.07, 24.24], [2.98, 10.81, 24.27], [2.98, 13.81, 24.27], [4.58, 14.73, 24.72], [4.58, 9.9, 24.72], [1.56, 10.08, 25.26], [1.56, 14.55, 25.26], [3.3, 12.31, 25.6], [6.0, 12.31, 25.63], [0.01, 4.1, 25.91], [6.06, 16.37, 25.95], [6.06, 8.25, 25.95], [2.84, 4.1, 26.17], [4.35, 6.4, 26.69], [4.35, 1.81, 26.69], [1.46, 1.72, 27.17], [1.46, 6.48, 27.17], [3.01, 5.57, 27.74], [3.01, 2.64, 27.74], [4.47, 4.1, 28.26], [1.74, 4.1, 28.48], [3.36, 6.35, 29.46], [3.36, 1.86, 29.46], [5.98, 2.18, 29.22], [5.97, 6.03, 29.23], [2.44, 14.37, 48.38], [1.16, 0.01, 49.16], [5.98, 0.01, 46.86], [4.38, 14.38, 46.71], [2.91, 14.37, 44.54], [1.32, 16.42, 44.6], [5.96, 16.42, 42.39], [4.38, 14.37, 42.39], [2.93, 14.36, 40.21], [1.34, 16.42, 40.21], [5.96, 16.42, 38.03], [4.38, 14.37, 38.03], [2.92, 14.36, 35.88], [1.34, 0.01, 35.85], [6.0, 0.08, 33.65], [4.45, 14.37, 33.76], [2.56, 14.28, 32.08], [1.22, 16.31, 31.41], [2.44, 2.06, 48.38], [1.16, 4.11, 49.16], [5.98, 4.11, 46.86], [4.38, 2.06, 46.71], [2.91, 2.06, 44.54], [1.32, 4.11, 44.6], [5.96, 4.1, 42.39], [4.38, 2.05, 42.39], [2.93, 2.05, 40.21], [1.34, 4.1, 40.21], [5.96, 4.1, 38.03], [4.38, 2.05, 38.03], [2.95, 2.05, 35.8], [1.35, 4.1, 35.89], [5.92, 4.11, 33.77], [4.33, 2.05, 33.55], [2.82, 1.97, 31.31], [1.35, 4.1, 31.69], [2.44, 6.17, 48.38], [1.16, 8.22, 49.16], [5.98, 8.22, 46.86], [4.38, 6.17, 46.71], [2.91, 6.16, 44.54], [1.32, 8.21, 44.6], [5.96, 8.21, 42.39], [4.38, 6.16, 42.39], [2.93, 6.16, 40.21], [1.34, 8.21, 40.21], [5.96, 8.21, 38.03], [4.38, 6.16, 38.03], [2.95, 6.16, 35.8], [1.34, 8.2, 35.85], [6.0, 8.13, 33.65], [4.33, 6.16, 33.55], [2.82, 6.24, 31.31], [1.22, 8.32, 31.41], [2.44, 10.27, 48.38], [1.16, 12.32, 49.16], [5.98, 12.32, 46.86], [4.38, 10.27, 46.71], [2.91, 10.26, 44.54], [1.32, 12.32, 44.6], [5.96, 12.31, 42.39], [4.38, 10.26, 42.39], [2.93, 10.26, 40.21], [1.34, 12.31, 40.21], [5.96, 12.31, 38.03], [4.38, 10.26, 38.03], [2.92, 10.27, 35.88], [1.33, 12.31, 35.82], [6.04, 12.31, 33.56], [4.45, 10.26, 33.76], [2.56, 10.34, 32.08], [1.22, 12.31, 31.23]], "largest_force_eV_per_A": 0.045}, "notes_on_the_results": {"warnings": ["Ba₄Ta₂O₉'s bare levels, and so the dipole, are those of its partly filled plane, and may be far from a real surface's. So may the line-up, where the crystals hardly bond."]}, "run_times": ["structure search with the learned potential PET-MAD and D3 (192 atoms): 741 s on 16 vCPUs (AMD EPYC).", "r²SCAN+rVV10 potentials and edges of a bulk crystal in our DFT code, 2 runs (2 to 30 atoms): 4 to 9 s each on 16 vCPUs (AMD EPYC).", "HSE06 band edges of a bulk crystal in our DFT code (30 atoms): 21 s on 60 vCPUs (AMD EPYC).", "HSE06 band edges of a bulk crystal in our DFT code (2 atoms): 26 s on 16 vCPUs (Intel Xeon).", "r²SCAN+rVV10 relaxation of a slab in our DFT code, 3 runs (72 to 192 atoms): 54 to 2,085 s each on 16 vCPUs (AMD EPYC).", "r²SCAN+rVV10 single point of a slab in our DFT code, 3 runs (72 to 192 atoms): 66 to 638 s each on 16 vCPUs (AMD EPYC, Intel Xeon)."]}